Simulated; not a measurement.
{"formula": "LaNi3Pt2", "space_group": "Cmmm", "property": "magnetocrystalline anisotropy and orbital moments", "method": {"name": "r²SCAN with spin–orbit coupling, in the projected form, by second variation, summed by tetrahedra", "program": "dft", "known_error": "On 20 ferromagnetic metals in our tests, given their measured structures and orders, it had the measured easy direction for 16 and the anisotropy constant within a factor of two for 10, but another order can reverse its sign. r²SCAN has no unique form for spins that can tilt. On 60 random magnets with small cells, in the DFT code but with smearing, older PAW data and coarser k-meshes, the spin–orbit part in its multicollinear form, which we trust less, differed from the projected form's by a median of 21%, and had the other sign for 6. In the projected form, second variation came within 10% of self-consistent runs for 56 of the 58 of those that had both."}, "notes": ["The anisotropy field is 2K/M, the magnetic hardness is √(K/μ₀M²), and the bound on the energy product is for a coercivity as large as that field.", "With so heavy an element, second variation can be a third off a self-consistent result.", "The anisotropy is for 0 K, and includes the dipolar energy. We haven't tested the orbital moments against measurements.", "An element's sites are numbered as they come in the structure.", "The remaining notes are on the crystal's structure and ground state.", "r²SCAN can give a metal moments that are too large, or that the real one lacks, and can choose the wrong order."], "structure": {"cell": {"a": 5.412, "b": 8.687, "c": 4.047}, "sites": [["La", "2a", 0, 0, 0], ["Ni", "2c", 0.5, 0, 0.5], ["Ni", "4i", 0, 0.3488, 0], ["Pt", "4f", 0.25, 0.25, 0.5]], "relaxed_in": "r²SCAN", "starting_structure": "a guess, made by putting other elements into another crystal's structure, and relaxing or resizing it with learned potentials"}, "values": {"anisotropy_constant_MJ_per_m3": 1.23, "anisotropy_energy_meV_per_magnetic_atom": 0.24, "easy_axis": "c", "hard_axis": "a", "direction_is_clear_of_the_k_point_error": true, "anisotropy_field_T": 15, "magnetic_hardness_parameter": 5.96, "bound_on_the_energy_product_kJ_per_m3": 9, "spin_magnetisation_T": 0.21, "orbital_moments_μB": {"spins along c": {"La": -0.009, "Ni1": 0.024, "Ni2": 0.032, "Pt": 0.043}, "spins along b": {"La": -0.007, "Ni1": 0.043, "Ni2": 0.018, "Pt": 0.047}}}, "ground_state": {"method": "r²SCAN", "program": "dft", "energy_above_hull_meV_per_atom": 0, "magnetic_order": "ferromagnetic"}, "notes_on_the_results": {"notes": ["Spin–orbit coupling is added to the collinear state by second variation. In r²SCAN the spin moments within atomic spheres are La −0.07, Ni1 0.63, Ni2 0.55, Pt 0.16 μB.", "The easiest direction is c. Spins along b cost 0.244 meV per magnetic atom more, and along a, the hardest, 0.708. The barrier between the first two is K = 1.23 MJ/m³, to within about 0.10 from the k-points and how they are summed.", "In meV per magnetic atom, the energy along b less that along c is made of +0.204 from spin–orbit coupling in second variation with smearing, +0.039 from removing the smearing and +0.001 from the dipolar fields between the atoms (without a sample's shape). Half the change in each element's spin–orbit energy is La −0.016, Ni +0.087, Pt +0.151. That splits what two elements cause together equally between them, and would add up to the first part if second order were exact.", "Orbital moments are means over a site's atoms, projected on orthogonalised (Löwdin) atomic orbitals, in second variation, and positive where parallel to the atom's spin.", "The dipolar part is summed over the spin density of the run without spin–orbit coupling. It leaves out each atom's field on itself, taking an atom to be all the points that lie nearest to it. With touching spheres as the atoms, it would be +0.002 meV per magnetic atom, in place of +0.001.", "In its projected form, r²SCAN sees the spin density only along the direction that is being tested, so a tilt of the spins away from that direction has no exchange field.", "The finest k-mesh has 13,824 points. The directions' energies are summed on it by tetrahedra, which have no smearing but converge more slowly with the k-mesh. The density, the spin and orbital moments and the elements' shares have a Gaussian smearing of 0.1 eV. The PAW data and the cutoff, of 627 eV, are the defaults of the DFT code."]}, "run_times": {"this_property": ["r²SCAN single point (6 atoms, 512 k-points, spin-polarised): 38 s on 4 vCPUs (Intel Xeon).", "NumPy and SciPy, dipolar sum over the spin density: 4 s on 4 vCPUs (Intel Xeon).", "r²SCAN single point with force-theorem magnetic anisotropy, continued from the converged state, 2 runs (6 atoms, 512 k-points, spin-polarised): 6.2 min (4,096-point k-mesh for the non-self-consistent bands) and 13 min (13,824-point k-mesh for the non-self-consistent bands) on 4 vCPUs (Intel Xeon).", "Together these used 78 vCPU-minutes."]}}